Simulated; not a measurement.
{"formula": "Y4TiO4Se4", "space_group": "C2/m", "property": "Bader charges", "method": {"name": "r²SCAN, with Bader's analysis of the density", "program": "our DFT code", "known_error": "In our tests on over 100 crystals, our DFT code's and VASP's mean charges of an element differed by 0.01 e in the median, and by about 0.3 e at most, in perchlorates, where our DFT code's match a calculation with all the electrons."}, "notes": ["Sites are numbered by element in the order of the structure's list, and are given only where an element's atoms differ by 0.05 e or more.", "A Bader charge is not an oxidation state: in a salt it's usually smaller, and in an alloy it also counts how the atoms share the space.", "Our own script averages the atoms' charges, and gives any maximum of the density on a bond between two like atoms of a non-metal or metalloid to those atoms."], "values": {"mean_charges_e": {"Y": 2.13, "Ti": 1.97, "O": -1.39, "Se": -1.24}, "charges_of_unlike_sites_e": {"Se1": -1.37, "Se2": -1.11}, "mean_basin_volumes_Å3": {"Y": 13.6, "Ti": 8.6, "O": 12.4, "Se": 33.9}}, "structure": {"cell": {"a": 15.686, "b": 3.719, "c": 9.623, "beta": 117.78}, "sites": [["Y", "4i", 0.2227, 0, 0.3284], ["Y", "4i", 0.4745, 0, 0.6688], ["Ti", "2a", 0, 0, 0], ["O", "4i", 0.0519, 0, 0.2223], ["O", "4i", 0.3173, 0, 0.59], ["Se", "4i", 0.1162, 0, 0.6332], ["Se", "4i", 0.3774, 0, 0.9837]], "relaxed_in": "r²SCAN", "starting_structure": "a guess, made by putting other elements into another crystal's structure, and relaxing or resizing it with learned potentials"}, "ground_state": {"method": "r²SCAN", "program": "our DFT code", "energy_above_hull_meV_per_atom": 0, "magnetic_order": "none"}, "notes_on_the_results": {"notes": ["The remaining notes are on the crystal's structure and ground state.", "At its size, the gap in r²SCAN is typically 20 to 40% too narrow, by our tests, and can be under half the real one."]}, "run_times": {"this_property": ["Our DFT code, r²SCAN single point with Bader charges (13 atoms, 160 k-points): 31 s on 4 vCPUs (AMD EPYC)."]}}